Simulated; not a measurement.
{"property": "how strain changes a point defect's energies", "host": "wurtzite AlN", "formula": "AlN", "defect": "C on a site of Al", "symbol": "C_Al", "method": "Plane-wave PAW DFT, in a supercell of 300 sites with one k-point at Γ, Gaussian smearing of 0.01 eV and no symmetry, at 0 K and without vibrations, dispersion or spin–orbit coupling. Each charge starts from its own lowest site, structure and spin, which a search of many sites, rebonded shapes and random moves had found in r²SCAN and HSE06, without strain. HSE06 relaxed the atoms to 0.005 eV/Å without strain, and to 0.01 at each strain of the series. DD-r²SCAN and r²SCAN each moved the atoms again, without strain. Each method has its own lattice and elastic constants, and its cutoff's middle is 510 eV in HSE06, 570 eV in DD-r²SCAN and 570 eV in r²SCAN. DD-r²SCAN is a dielectric-dependent global hybrid on r²SCAN, whose 23.6% of exact exchange is the inverse of r²SCAN's optical permittivity. G₀W₀ gives only the slope of the host's gap, on r²SCAN's orbitals and lattice and among 6×6×2 k-points, and warned that its gap or screening isn't converged. Each relaxed cell was searched for lower electronic states, with an open shell's net spin held. A strained one starts from the unstrained structure and magnetic order, so another form may come lower under strain. Dipoles come from the stress less the perfect supercell's, averaged over the defect's own symmetry. Charged formation energies have Kumagai and Oba's correction, with r²SCAN's static permittivity and its slope in the strain. Their dipoles take the band edge's own slope, in place of the program's estimated offset.", "known_error": "Against measurements, and as a share of their mean size, HSE06 missed the volumes of 12 dopants in Si, Ge, GaAs and diamond by 20% on average, the pressure shifts of 16 levels in Si, Ge, GaAs and InP by 19%, and the traceless dipoles of 6 defects in Si and diamond by 26%, with every clear sign right. Most of those levels' shifts are largely the band's own. No other host was checked, and so no oxide or nitride.", "definitions": "Strain and stress are positive in tension. The conventional cell's a lies along x and its b in the plane of x and y, and tensors are listed as xx, yy, zz, yz, xz and xy. The elastic dipole is minus the formation energy's slope in the strain, with the atoms' chemical potentials fixed. The relaxation volume is that energy's slope in the pressure, where 1 Å³ is 6.24 meV/GPa. It's the crystal's change of volume at a fixed number of sites. An atom's listed neighbours are only its nearest, and may leave out bonds that are over about a tenth longer. A charged defect's values depend on where its electrons go, and have the Fermi level tied to the valence band's top unless they name the conduction band. Where a strain splits either edge, dipoles and slopes take its mean, while the series takes the highest valence state and the lowest conduction one. Under biaxial strain the crystal is a film on the named plane with a free face, and under uniaxial stress a bar along the named direction with free sides, both by linear elasticity. Slopes are for the printed orientation under each equivalent plane or direction. The series takes at each sign the one that lowers the energy most, as if the defect could turn. Each charge is oriented and turned by itself, so the difference of two charges' printed slopes needn't be a level's. The values hold only for the printed form and its copies under the host's symmetry. Any form on an unlike site or along an unlike bond (basal instead of along c, or the reverse) wasn't strained, though it can lie close in energy and have slopes of the other sign.", "notes": ["By the search it can also take the charge -3 and +2, at which it wasn't strained."], "host_crystal": {"space_group": "P6_3mc", "a_b_c_Å": {"HSE06": [3.105, 3.105, 4.968], "DD-r²SCAN": [3.094, 3.094, 4.951], "r²SCAN": [3.107, 3.107, 4.979]}, "volume_per_atom_Å3": {"HSE06": 10.37, "DD-r²SCAN": 10.26, "r²SCAN": 10.41}, "bulk_modulus_GPa": {"HSE06": 212, "DD-r²SCAN": 220, "r²SCAN": 210}, "elastic_constants_in_HSE06_GPa": {"C11": 406, "C12": 140, "C13": 110, "C33": 381, "C44": 123, "C66": 133}, "band_gap_eV": {"HSE06": 5.62, "DD-r²SCAN": 6.79, "r²SCAN": 4.91}, "gap_under_pressure_meV_per_GPa": {"HSE06": 43.7, "DD-r²SCAN": 43.8, "r²SCAN": 42.1, "G₀W₀": 47.5}, "dipole_to_add_per_unit_charge_for_the_conduction_band_in_HSE06_eV": [12.2, 12.2, 4.4, 0.0, 0.0, 0.0]}, "states": [{"charge": 1, "net_spin_μB": 0, "structure_in_HSE06": {"point_group_within_0.1_Å": "3m", "in_words": "One C has 4 N at 1.56 to 1.57 Å, and lies on a site of Al, which in the perfect crystal has 4 neighbours at a mean 1.89 Å. The host's other largest moves are N by 0.33 Å, N by 0.33 Å, N by 0.33 Å and N by 0.32 Å.", "nearest_atoms_Å": ["C 0.00 0.00 0.00", "N 0.00 0.00 1.56", "N 1.28 -0.74 -0.51", "N -1.28 -0.74 -0.51", "N 0.00 1.48 -0.51"]}, "Bader_charges_and_volumes_in_HSE06": "C +1.05 e and 4.7 Å³; the perfect host's Al +2.48 e and 3.7 Å³; the perfect host's N -2.48 e and 17.0 Å³", "elastic_dipole_eV": {"HSE06": [-20.7, -20.7, -10.3, 0.0, 0.0, 0.0], "DD-r²SCAN": [-21.1, -21.1, -10.5, 0.0, 0.0, 0.0], "r²SCAN": [-19.7, -19.7, -9.4, 0.0, 0.0, 0.0]}, "relaxation_volume_Å3": {"HSE06": -12.7, "DD-r²SCAN": -12.4, "r²SCAN": -12.1}, "relaxation_volume_with_the_Fermi_level_at_the_conduction_band_Å3": {"HSE06": -5.7, "DD-r²SCAN": -5.4, "r²SCAN": -5.4}, "slopes_of_the_formation_energy": {"meV_per_%_of_biaxial_strain": {"(0 0 1)": {"HSE06": 354, "DD-r²SCAN": 363, "r²SCAN": 343}}, "meV_per_%_of_strain_under_uniaxial_stress": {"[1 0 0], [1 1 0], [0 1 0]": {"HSE06": 126, "DD-r²SCAN": 129, "r²SCAN": 122}}}}, {"charge": 0, "net_spin_μB": 1, "structure_in_HSE06": {"point_group_within_0.04_Å": "m", "in_words": "One C has 3 N at 1.47 to 1.48 Å, and lies 0.64 Å from a site of Al, which in the perfect crystal has 4 neighbours at a mean 1.89 Å. The host's other largest moves are N by 0.32 Å. The largest moments, in μB, are 0.50 on C.", "nearest_atoms_Å": ["C 0.00 0.00 0.00", "N -0.38 -0.22 1.40", "N 0.88 -0.98 -0.68", "N -0.41 1.25 -0.68"]}, "Bader_charges_and_volumes_in_HSE06": "C +0.85 e and 6.1 Å³", "elastic_dipole_eV": {"HSE06": [-3.1, -10.0, -11.7, 2.8, 4.8, 6.0], "DD-r²SCAN": [-3.0, -10.1, -12.0, 2.9, 5.0, 6.1], "r²SCAN": [-2.7, -9.5, -11.4, 2.8, 4.8, 5.9]}, "relaxation_volume_Å3": {"HSE06": -6.4, "DD-r²SCAN": -6.3, "r²SCAN": -6.2}, "slopes_of_the_formation_energy": {"meV_per_%_of_biaxial_strain": {"(0 0 1)": {"HSE06": 63, "DD-r²SCAN": 63, "r²SCAN": 59}}, "meV_per_%_of_strain_under_uniaxial_stress": {"[1 0 0], [1 1 0]": {"HSE06": -22, "DD-r²SCAN": -23, "r²SCAN": -23}, "[0 1 0]": {"HSE06": 111, "DD-r²SCAN": 113, "r²SCAN": 109}}}}, {"charge": -1, "net_spin_μB": 0, "structure_in_HSE06": {"point_group_within_0.1_Å": "m", "in_words": "One C lies between the sites, with 3 N at 1.56 to 1.57 Å. A site of Al, which in the perfect crystal has 4 neighbours at a mean 1.89 Å, is empty, with 3 N at 1.66 Å and 1 N at 2.12 Å from its middle. The host's other largest moves are N by 0.30 Å.", "nearest_atoms_Å": ["C 0.40 0.23 0.14", "N -0.25 -0.15 1.51", "N -0.36 1.35 -0.66", "N 0.99 -0.98 -0.66", "N -2.16 -1.25 -0.77"]}, "Bader_charges_and_volumes_in_HSE06": "C +0.22 e and 7.4 Å³", "elastic_dipole_eV": {"HSE06": [0.8, -6.6, -13.8, 3.3, 5.8, 6.4], "DD-r²SCAN": [0.9, -6.7, -13.9, 3.4, 6.0, 6.5], "r²SCAN": [1.2, -6.1, -13.3, 3.3, 5.7, 6.3]}, "relaxation_volume_Å3": {"HSE06": -5.3, "DD-r²SCAN": -5.1, "r²SCAN": -5.0}, "relaxation_volume_with_the_Fermi_level_at_the_conduction_band_Å3": {"HSE06": -12.3, "DD-r²SCAN": -12.2, "r²SCAN": -11.7}, "slopes_of_the_formation_energy": {"meV_per_%_of_biaxial_strain": {"(0 0 1)": {"HSE06": -21, "DD-r²SCAN": -20, "r²SCAN": -25}}, "meV_per_%_of_strain_under_uniaxial_stress": {"[1 0 0], [1 1 0]": {"HSE06": -55, "DD-r²SCAN": -56, "r²SCAN": -55}, "[0 1 0]": {"HSE06": 88, "DD-r²SCAN": 90, "r²SCAN": 84}}}}], "levels": [{"transition": "(+1/0)", "above_the_valence_band_eV": {"HSE06": 3.93, "DD-r²SCAN": 4.32, "r²SCAN": 3.21}, "growth_of_its_distance_from_the_valence_band_meV_per_GPa": {"HSE06": 39, "DD-r²SCAN": 39, "r²SCAN": 37}, "growth_of_its_distance_from_the_conduction_band_meV_per_GPa": {"HSE06": 4, "DD-r²SCAN": 5, "r²SCAN": 5}}, {"transition": "(0/-1)", "above_the_valence_band_eV": {"HSE06": 4.02, "DD-r²SCAN": 4.64, "r²SCAN": 3.46}, "growth_of_its_distance_from_the_valence_band_meV_per_GPa": {"HSE06": 7, "DD-r²SCAN": 7, "r²SCAN": 7}, "growth_of_its_distance_from_the_conduction_band_meV_per_GPa": {"HSE06": 37, "DD-r²SCAN": 37, "r²SCAN": 35}}], "agreement_of_the_methods": "Each of the defect's volumes and slopes has 3 methods. Of the 17 that aren't close to zero, they agree on every sign, and their range is a median 6% of the largest size. They agree on the order of the charges' volumes.", "series_in_HSE06": {"hydrostatic_pressure": {"volume_change_%": [-1.5, 0.0, 1.5], "pressure_GPa": [3.27, 0.0, -3.08], "band_gap_eV": [5.761, 5.623, 5.485], "charge_+1": {"change_in_formation_energy_meV": [-255, 0, 247], "the_same_at_the_conduction_band_meV": [-117, 0, 109], "mean_distance_from_C_to_its_4_nearest_N_Å": [1.557, 1.563, 1.57]}, "charge_0": {"change_in_formation_energy_meV": [-132, 0, 122], "mean_distance_from_C_to_its_3_nearest_N_Å": [1.474, 1.479, 1.484]}, "charge_-1": {"change_in_formation_energy_meV": [-112, 0, 101], "mean_distance_from_C_to_its_3_nearest_N_Å": [1.558, 1.567, 1.575]}, "(+1/0)_above_the_valence_band_eV": [4.053, 3.93, 3.805], "(0/-1)_above_the_valence_band_eV": [4.035, 4.016, 3.994], "notes": ["At -1.5%, the two levels of the charge 0 are in reverse order, so it isn't stable at any Fermi level there."]}, "biaxial_strain_on_(0 0 1)": {"strain_%": [-2.0, -1.0, 0.0, 1.0, 2.0], "stress_GPa": [-10.51, -5.05, 0.0, 4.65, 8.92], "volume_change_per_unit_strain": 1.42, "band_gap_eV": [6.014, 5.84, 5.623, 5.405, 5.189], "rise_of_the_valence_top_beyond_its_mean_slope_meV": [28, -2, 0, -4, -15], "charge_+1": {"change_in_formation_energy_meV": [-707, -363, 0, 342, 662], "the_same_at_the_conduction_band_meV": [-316, -146, 0, 124, 229], "mean_distance_from_C_to_its_4_nearest_N_Å": [1.551, 1.557, 1.563, 1.57, 1.576]}, "charge_0": {"change_in_formation_energy_meV": [-168, -74, 0, 53, 85], "mean_distance_from_C_to_its_3_nearest_N_Å": [1.472, 1.476, 1.479, 1.483, 1.486]}, "charge_-1": {"change_in_formation_energy_meV": [-29, 13, 0, -27, -68], "mean_distance_from_C_to_its_3_nearest_N_Å": [1.554, 1.56, 1.567, 1.573, 1.579]}, "(+1/0)_above_the_valence_band_eV": [4.469, 4.219, 3.93, 3.64, 3.352], "(0/-1)_above_the_valence_band_eV": [4.155, 4.102, 4.016, 3.936, 3.863], "notes": ["At -2% and -1%, the two levels of the charge 0 are in reverse order, so it isn't stable at any Fermi level there."]}, "uniaxial_stress_along_[1 0 0]_unless_another_is_named": {"strain_%": [-1.0, 0.0, 1.0], "stress_GPa": [-3.53, 0.0, 3.35], "volume_change_per_unit_strain": 0.51, "band_gap_eV": [5.698, 5.623, 5.544], "charge_+1": {"change_in_formation_energy_meV": [-127, 0, 124], "the_same_at_the_conduction_band_meV": [-52, 0, 45], "mean_distance_from_C_to_its_4_nearest_N_Å": [1.561, 1.563, 1.566]}, "charge_0": {"direction": ["[0 1 0]", null, "[1 0 0]"], "change_in_formation_energy_meV": [-113, 0, -26], "mean_distance_from_C_to_its_3_nearest_N_Å": [1.476, 1.479, 1.48]}, "charge_-1": {"direction": ["[0 1 0]", null, "[1 0 0]"], "change_in_formation_energy_meV": [-91, 0, -58], "mean_distance_from_C_to_its_3_nearest_N_Å": [1.562, 1.567, 1.568]}, "(+1/0)_above_the_valence_band_eV": [3.944, 3.93, 3.781], "(0/-1)_above_the_valence_band_eV": [4.038, 4.016, 3.983]}}, "run_times": ["HSE06 relaxation and search for lower states of the perfect supercell, in the DFT code (300 atoms): 30 s on one H100.", "HSE06 relaxation and search for lower states, in the DFT code, 3 runs (300 atoms): 31 to 35 s each on one H200.", "HSE06 relaxations and searches for lower states under strain of the perfect supercell, in the DFT code, 4 runs (300 atoms): 50 to 97 s each on one H200.", "HSE06 relaxations and searches for lower states under strain, in the DFT code, 3 runs (300 atoms): 195 to 211 s each on one H200.", "DD-r²SCAN relaxation and search for lower states of the perfect supercell, in the DFT code (300 atoms): 43 s on one H200.", "DD-r²SCAN relaxation and search for lower states, in the DFT code, 3 runs (300 atoms): 38 to 45 s each on one H200.", "r²SCAN relaxation and search for lower states of the perfect supercell, in the DFT code (300 atoms): 66 s on 16 vCPUs (AMD EPYC).", "r²SCAN relaxation and search for lower states, in the DFT code, 3 runs (300 atoms): 104 to 199 s each on 16 vCPUs (AMD EPYC)."]}